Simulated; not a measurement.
{"formula": "Sc4Mg3In", "space_group": "I4/mmm", "property": "plasma frequency and Fermi velocity", "method": {"name": "r²SCAN", "program": "The DFT code and BoltzTraP2 26.3.1", "known_error": "In our tests on 28 metals, its plasma frequencies missed the measured ones by 13% in the median and were mostly too high, most of all in the magnets Fe and FeSn, at 1.7 and 2.6 times the measured."}, "notes": ["BoltzTraP2 interpolated the bands from 712 irreducible k-points. The sums over the Fermi surface are at 300 K, without spin–orbit coupling. The plasma frequency is Drude's, unscreened. All electrons are taken to have one mean free path λ, which isn't calculated. Correlations that make electrons heavier are left out.", "These are the figures of the magnetic order that is given, and can change much with that order."], "caution": "The crystal's structure or ground state is in some doubt; see the notes after the results.", "values": {"plasma_frequency_eV": 2.37, "rms_fermi_velocity_1e5_m_per_s": 2.68, "resistivity_times_mean_free_path_1e-16_ohm_m2": 26.2, "lowest_plasma_frequency_eV": 2.35, "highest_plasma_frequency_eV": 2.41, "resistivity_times_mean_free_path_along_best_axis_1e-16_ohm_m2": 25.1, "resistivity_times_mean_free_path_along_worst_axis_1e-16_ohm_m2": 28.8}, "structure": {"cell": {"a": 4.999, "c": 14.58}, "sites": [["Sc", "8g", 0, 0.5, 0.1267], ["Mg", "2a", 0, 0, 0], ["Mg", "4e", 0, 0, 0.2478], ["In", "2b", 0, 0, 0.5]], "relaxed_in": "r²SCAN", "starting_structure": "a guess, made by putting other elements into another crystal's structure, and relaxing or resizing it with learned potentials"}, "ground_state": {"method": "r²SCAN", "program": "dft", "energy_above_hull_meV_per_atom": 4, "magnetic_order": "antiferromagnetic"}, "notes_on_the_results": {"notes": ["The plasma frequency is 2.35 eV in the ab plane and 2.41 along c, with a root mean square of 2.37. On their own k-mesh, these sums have 0.68 states per eV and atom at the Fermi level.", "The resistivity times λ is 25.1 × 10⁻¹⁶ Ω m² in the ab plane and 28.8 along c, with a harmonic mean of 26.2.", "The remaining notes are on the crystal's structure and ground state.", "DFT often gives a metal weak moments that the real one lacks, so this one's may not be real."]}, "run_times": {"this_property": ["r²SCAN single point with band energies, 7 runs (8 atoms, 512 k-points, spin-polarised): from 17 s (bands at 46 k-points) to 54 s (bands at 320 k-points) on 16 vCPUs (AMD EPYC), summing to 4.0 min.", "BoltzTraP2, band interpolation and Boltzmann transport, 4 runs (8 atoms, 10 bands): from 4 s (46 irreducible k-points) to 8 s (712 irreducible k-points) on 4 vCPUs (AMD EPYC), summing to 21 s.", "Together these used 65 vCPU-minutes."]}}